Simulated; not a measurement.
{"film": "amorphous In–Ga oxide (In:Ga = 3:1)", "defect": "an oxygen vacancy", "series": "Oxygen vacancies in amorphous In–Ga oxide (In:Ga = 3:1), from site to site", "method": "Plane-wave PAW DFT in our DFT code, at the one k-point (¼, ¼, ¼) and at the film's own fixed lattice. r²SCAN found the structures, with the middle of a smooth cutoff at 330 eV in the searches and then at 540 eV. HSE06, DD-PBE0 and HISS are single points at those structures, at 510 eV. DD-PBE0 has 1/ε∞ = 0.255 of exact exchange, by the film's calculated ε∞, and HISS is a double range-separated hybrid. An even number of electrons was relaxed without spin, and then tested for a lower magnetic state in r²SCAN, but in the hybrids only at saddles with a narrow gap. \"HSE06, relaxed\" is no single point, but has each structure converged again in HSE06. At each charge DFT relaxed starting structures about the site, and for a full shell that stayed there a learned potential proposed more. The lowest form at the site was taken, which needn't be the lowest in the cell. Where hops were searched, it then settled, step by step, into any lower minimum that it reaches with its electrons kept, either over less than 0.2 eV or, if that minimum is no hop away, by a way no higher than its lowest hop. Values are for the settled form unless they say otherwise. A vacancy lies at that O site of the perfect film which is left over when all O are matched to those by the least movement, so it can move while trapped electrons stay on some of the same metals. An ionised one often settles at another site, and its main level then includes that move. Annealing, which wasn't done, would let an ionised one find lower sites and the glass close up further about it, and so raise its levels. A hop moves an O or H by over 1.5 Å to another site, or changes what an H is bonded to. It keeps any trapped electrons at every minimum and saddle on its way, and in r²SCAN has a barrier back of at least 0.15 eV. Its barrier is r²SCAN's highest saddle over the start, with no zero-point energy or correction for images. Where it has several, those within 0.1 eV of that one were tested too, and some lower ones, as where its prefactor is large. Its rate adds the waiting time over any of them that lengthens the wait by a quarter or more in some method. An untested one may still be the slowest. A rate is along that one way, and counts no time in any minimum but the start. A hop's end may fall further. A single hop may be undone, so these aren't the activation energies of diffusion. Climbing-image nudged elastic bands (NEBs) ran towards the likeliest neighbouring minima. A saddle was sought at each hump, and any that converged was relaxed down both sides, until saddles, or NEBs with no hump, joined the two ends, or a few rounds had run. The lowest hops found are given, with each sort of end in turn. Rates are from harmonic transition-state theory with quantum modes and no thermal expansion, times Skodje and Truhlar's tunnelling factor for a parabolic barrier. A prefactor is one saddle's rate divided by exp(−barrier/kT), so it includes the zero-point energy, which the barrier leaves out. Every method's rate has r²SCAN's prefactor, in which any other mode within 15 cm⁻¹ of zero counts as 15. The modes are the whole cell's, at the lower cutoff. Structures and charges are r²SCAN's. In, Ga and Zn count as bonded to O within 2.65, 2.35 and 2.5 Å, and to H within 2.45, 2.2 and 2.25. A bond to O is broken or made if it passes that by 0.15 Å on both sides. Coordinates are in Å from the O, the vacant site, the H or the middle of two H.", "film's_making": "The film is modelled by 8 cubic, periodic and stoichiometric cells of 180 atoms, with no surface and no hydrogen of their own. A learned potential cooled each from a melt, at 10 K/ps from 1,900 to 700 K, at no pressure. r²SCAN relaxed the cells to zero pressure, though a cube keeps a shear stress of about 1 GPa, and aged them: it put a vacancy (neutral, and +2) or a proton at each O, or a hydride beside each metal atom, relaxed, undid that and relaxed again, and kept any form that was over 0.04 eV lower with no O–O or metal–metal bond. A wider search can still find lower ones. A sputtered or ALD film isn't made so, and its structure may differ.", "known_errors": "At 34 sites r²SCAN's search was repeated with twice the effort and another seed. Of their 50 lowest barriers, 37 stayed within 0.05 eV. The rest moved by a median of 24%, and three several-fold, mostly as the defect began in another form. At the full cutoff and with opposite finite differences, 12 hops' r²SCAN prefactors moved by 0.08 of a decade (root mean square; 20%), but the harmonic approximation itself wasn't tested. Converged again in cells eight times as large, in r²SCAN at the lower cutoff, 61 barriers moved by 0.10 eV (root mean square; 12% of their mean), and most where the defect rearranges the film widely. Nine more had saddles whose filled level lay over r²SCAN's conduction edge or within 0.3 eV of it, and at least four of those ionised. Even with their electrons kept at the defect, the nine fell by 25% on average (17% in HSE06 at those structures), and two by over 75%. At the same structures, 31 r²SCAN barriers differed in VASP by 0.05 eV (root mean square; 6%). Against the RPA at the same structures, 36 barriers of defects with H were on average 12% lower in r²SCAN, and 7 to 8% in HSE06 and DD-PBE0, while HISS's scattered by 12%. For 24 of bare vacancies, the root mean square difference was 5% in HSE06 and DD-PBE0, 10% in r²SCAN and 14% in HISS. ", "lab_check": "We found no measured barrier or rate that is known to be this defect's, so these values are unchecked. Models of films' anneals and transistors' drift that were built on like calculations have missed their tests against measurements.", "cell": {"atoms": "In54 Ga18 O108", "side_Å": 13.36, "film's_density_g/cm³": 6.51}, "site": "cell 2, site 74 (In4), an O that was chosen at random, apart from its cell's others", "charges": [{"charge": "+2", "start": {"vacant_O_site_in_the_perfect_film,_which_isn't_the_chosen_one": {"its_metals_(and_how_many_O_each_has)": "In at 2.12 Å (6 O), In at 2.13 Å (6 O), In at 2.23 Å (5 O), In at 2.39 Å (6 O)", "Bader_charge_e": -1.3, "electron's_potential_energy_over_the_mean_at_O_eV": 0.31}}, "search": "20 relaxations at neighbouring places, 63 NEBs and 72 saddles", "hops": [{"hop": "the vacancy moves", "saddles_on_the_way": 2, "film's_change": {"furthest_move": "O by 2.03 Å", "move_over_0.5_Å": "3 O, 4 In and 1 Ga", "bonds_broken": "5 In–O and 2 Ga–O", "bonds_made": "7 In–O and 1 Ga–O"}, "saddle": {"its_unstable_mode_moves_most": "O", "moving_O's_metals": "In at 1.95 Å (5 O), In at 2.01 Å (5 O)", "atoms_within_3.5_Å_of_the_moving_O_xyz": "O 0.00 0.00 0.00; In 1.18 -1.43 -0.61; In -1.01 1.33 -1.11; O -2.51 0.98 0.36; O 0.26 -2.54 1.19; O -0.09 2.98 -0.29; O -0.57 0.78 -3.05; In -3.01 -1.07 0.80; O 2.91 1.28 1.06; In 1.51 2.79 1.15; O 0.48 -2.24 -2.55", "imaginary_wavenumber_cm⁻¹": 85}, "end": {"metals_about_the_emptied_site": "In3"}, "end_over_the_start_eV": {"r²SCAN": -0.3, "HSE06": -0.19, "DD-PBE0": -0.19, "HISS": 0.02, "HSE06, relaxed": -0.22}, "barrier_eV": {"r²SCAN": 0.5, "HSE06": 0.54, "DD-PBE0": 0.54, "HISS": 0.68, "HSE06, relaxed": 0.51}, "barrier's_range_across_methods": {"eV": 0.18, "percent_of_their_mean": 33}, "zero-point_change_eV": -0.03, "other_saddles_that_slow_it": [{"over_r²SCAN's_highest_eV": {"r²SCAN": -0.15, "HSE06": -0.13, "DD-PBE0": -0.13, "HISS": -0.15}, "imaginary_wavenumber_cm⁻¹": 56, "zero-point_change_eV": -0.03, "prefactor_THz": {"100 °C": 5.4, "250 °C": 5.0, "400 °C": 4.8}}], "rates": {"100 °C": {"prefactor_THz": 56.0, "log10_of_the_rate_per_second": {"r²SCAN": 7.0, "HSE06": 6.4, "DD-PBE0": 6.3, "HISS": 4.5, "HSE06, relaxed": 6.8}, "range_in_decades": 2.5}, "250 °C": {"prefactor_THz": 54.0, "log10_of_the_rate_per_second": {"r²SCAN": 8.8, "HSE06": 8.4, "DD-PBE0": 8.3, "HISS": 7.0, "HSE06, relaxed": 8.6}, "range_in_decades": 1.7}, "400 °C": {"prefactor_THz": 53.0, "log10_of_the_rate_per_second": {"r²SCAN": 9.7, "HSE06": 9.4, "DD-PBE0": 9.3, "HISS": 8.4, "HSE06, relaxed": 9.6}, "range_in_decades": 1.3}}, "notes": ["Its rates count the other saddle given too, while the barrier and the prefactor beside them are those of r²SCAN's highest alone. A height over it is from single points at both saddles, as the search left them, with spin tested only at a narrow gap. Relaxed HSE06 takes HSE06's."]}, {"hop": "the vacancy moves", "saddles_on_the_way": 3, "film's_change": {"furthest_move": "O by 2.61 Å", "move_over_0.5_Å": "7 O, 5 In and 2 Ga", "bonds_broken": "7 In–O and 2 Ga–O", "bonds_made": "7 In–O and 1 Ga–O"}, "saddle": {"its_unstable_mode_moves_most": "O", "moving_O's_metals": "In at 2.10 Å (4 O), In at 2.24 Å (6 O), In at 2.28 Å (6 O), In at 2.51 Å (5 O)", "atoms_within_3.5_Å_of_the_moving_O_xyz": "O 0.00 0.00 0.00; In -1.51 -1.10 -0.96; In 0.21 -0.77 2.09; In 1.64 1.58 0.14; O 0.37 1.44 1.92; In -1.23 2.09 0.65; In 1.62 -0.68 -2.20; O 0.01 -1.95 -2.05; O 0.11 2.85 -0.77; O -2.32 0.56 -1.81; O 0.17 -2.73 1.32; O 2.34 1.32 -1.83; O -2.53 -2.33 0.23", "imaginary_wavenumber_cm⁻¹": 100}, "end": {"metals_about_the_emptied_site": "In4"}, "end_over_the_start_eV": {"r²SCAN": 0.51, "HSE06": 0.46, "DD-PBE0": 0.46, "HISS": 0.41, "HSE06, relaxed": 0.43}, "barrier_eV": {"r²SCAN": 0.77, "HSE06": 0.68, "DD-PBE0": 0.68, "HISS": 0.63, "HSE06, relaxed": 0.65}, "barrier's_range_across_methods": {"eV": 0.14, "percent_of_their_mean": 20}, "zero-point_change_eV": 0.0, "rates": {"100 °C": {"prefactor_THz": 11.0, "log10_of_the_rate_per_second": {"r²SCAN": 2.7, "HSE06": 3.9, "DD-PBE0": 3.8, "HISS": 4.5, "HSE06, relaxed": 4.2}, "range_in_decades": 1.9}, "250 °C": {"prefactor_THz": 12.0, "log10_of_the_rate_per_second": {"r²SCAN": 5.7, "HSE06": 6.5, "DD-PBE0": 6.5, "HISS": 7.0, "HSE06, relaxed": 6.8}, "range_in_decades": 1.3}, "400 °C": {"prefactor_THz": 13.0, "log10_of_the_rate_per_second": {"r²SCAN": 7.4, "HSE06": 8.0, "DD-PBE0": 8.0, "HISS": 8.4, "HSE06, relaxed": 8.2}, "range_in_decades": 1.0}}}, {"hop": "the vacancy moves", "saddles_on_the_way": 3, "film's_change": {"furthest_move": "O by 1.98 Å", "move_over_0.5_Å": "3 O, 7 In and 1 Ga", "bonds_broken": "6 In–O", "bonds_made": "7 In–O and 1 Ga–O"}, "saddle": {"its_unstable_mode_moves_most": "O", "moving_O's_metals": "In at 1.99 Å (5 O), In at 2.04 Å (5 O), In at 2.17 Å (6 O)", "atoms_within_3.5_Å_of_the_moving_O_xyz": "O 0.00 0.00 0.00; In 1.47 1.11 -0.76; In -0.71 -1.45 1.23; In -1.80 1.09 -0.52; O -2.52 -0.77 0.12; O -0.27 2.18 -1.67; O -1.42 2.11 1.35; In 0.36 1.56 2.42; O 2.85 0.30 0.58; O 0.29 -0.67 2.97; O 2.00 0.61 -2.68; O -0.26 -3.34 0.55; In 1.13 -1.33 -2.96; O -0.56 -2.41 -2.44", "imaginary_wavenumber_cm⁻¹": 148}, "end": {"metals_about_the_emptied_site": "In4"}, "end_over_the_start_eV": {"r²SCAN": 0.6, "HSE06": 0.83, "DD-PBE0": 0.84, "HISS": 1.19, "HSE06, relaxed": 0.79}, "barrier_eV": {"r²SCAN": 1.0, "HSE06": 1.16, "DD-PBE0": 1.18, "HISS": 1.47, "HSE06, relaxed": 1.16}, "barrier's_range_across_methods": {"eV": 0.47, "percent_of_their_mean": 39}, "zero-point_change_eV": -0.09, "rates": {"100 °C": {"prefactor_THz": 390.0, "log10_of_the_rate_per_second": {"r²SCAN": 1.1, "HSE06": -1.1, "DD-PBE0": -1.3, "HISS": -5.3, "HSE06, relaxed": -1.0}, "range_in_decades": 6.3}, "250 °C": {"prefactor_THz": 290.0, "log10_of_the_rate_per_second": {"r²SCAN": 4.8, "HSE06": 3.3, "DD-PBE0": 3.1, "HISS": 0.3, "HSE06, relaxed": 3.3}, "range_in_decades": 4.5}, "400 °C": {"prefactor_THz": 250.0, "log10_of_the_rate_per_second": {"r²SCAN": 6.9, "HSE06": 5.7, "DD-PBE0": 5.6, "HISS": 3.4, "HSE06, relaxed": 5.7}, "range_in_decades": 3.5}}}]}, {"charge": "0", "start": {"vacant_O_site_in_the_perfect_film": {"its_metals_(and_how_many_O_each_has)": "In at 2.18 Å (4 O), In at 2.19 Å (5 O), In at 2.22 Å (5 O), In at 2.32 Å (6 O)", "Bader_charge_e": -1.29, "electron's_potential_energy_over_the_mean_at_O_eV": -0.48}, "trapped_electrons": {"of_the_highest_filled_level": "In with 3 O has 21% (and gains 0.63 e), In with 4 O has 15% (and gains 0.41 e)", "closest_of_those_metals": "In–In at 2.87 Å, against 3.35 in the perfect film"}}, "search": "13 relaxations at neighbouring places, 20 NEBs and 19 saddles", "ionising": "It can give electrons to the conduction band. In r²SCAN the lowest such way found has its top 0.51 eV over the start. That is only an upper bound, and has no rate, since the band lies well over its true edge at this k-point. That way is lower than any hop that was found at this charge, so in r²SCAN it would probably ionise first.", "hops": [{"hop": "the vacancy moves", "saddles_on_the_way": 5, "at_the_highest": "a rearrangement on the way", "film's_change": {"furthest_move": "O by 4.11 Å", "move_over_0.5_Å": "4 O and 2 In", "bonds_broken": "6 In–O", "bonds_made": "6 In–O and 1 Ga–O"}, "saddle": {"its_unstable_mode_moves_most": "O", "moving_O's_metals": "In at 2.07 Å (4 O), In at 2.14 Å (6 O)", "atoms_within_3.5_Å_of_the_moving_O_xyz": "O 0.00 0.00 0.00; In 1.13 0.00 1.74; In -1.51 0.46 -1.44; In 0.73 -2.59 -0.08; In -1.00 2.40 0.81; In 1.40 -0.81 -2.38; O -0.48 2.61 -1.23; O 2.95 0.51 0.78; O -2.75 1.48 0.02; O 1.94 -1.92 1.53; O -0.33 -0.63 3.11; O -0.55 -0.46 -3.14; O 2.10 1.20 -2.21", "imaginary_wavenumber_cm⁻¹": 257}, "end": {"trapped_electrons": {"of_the_highest_filled_level": "In with 4 O has 24% (and gains 0.69 e), In with 4 O has 16% (and gains 0.44 e)", "closest_of_those_metals": "In–In at 2.80 Å, against 3.54 in the perfect film"}, "metals_about_the_emptied_site": "In3"}, "end_over_the_start_eV": {"r²SCAN": -1.12, "HSE06": -0.95, "DD-PBE0": -0.95, "HISS": -0.77, "HSE06, relaxed": -0.96}, "barrier_eV": {"r²SCAN": 0.84, "HSE06": 1.09, "DD-PBE0": 1.15, "HISS": 1.5, "HSE06, relaxed": 1.1}, "barrier's_range_across_methods": {"eV": 0.65, "percent_of_their_mean": 57}, "zero-point_change_eV": -0.08, "other_saddles_that_slow_it": [{"over_r²SCAN's_highest_eV": {"r²SCAN": -0.07, "HSE06": -0.26, "DD-PBE0": -0.31, "HISS": -0.54}, "imaginary_wavenumber_cm⁻¹": 54, "zero-point_change_eV": -0.03, "prefactor_THz": {"100 °C": 43.0, "250 °C": 41.0, "400 °C": 40.0}}, {"over_r²SCAN's_highest_eV": {"r²SCAN": -0.1, "HSE06": -0.33, "DD-PBE0": -0.39, "HISS": -0.69}, "imaginary_wavenumber_cm⁻¹": 60, "zero-point_change_eV": -0.01, "prefactor_THz": {"100 °C": 7.4, "250 °C": 7.7, "400 °C": 7.8}}], "rates": {"100 °C": {"prefactor_THz": 450.0, "log10_of_the_rate_per_second": {"HSE06": -0.1, "DD-PBE0": -0.9, "HISS": -5.6, "HSE06, relaxed": -0.2}, "range_in_decades": 5.4}, "250 °C": {"prefactor_THz": 350.0, "log10_of_the_rate_per_second": {"HSE06": 4.0, "DD-PBE0": 3.5, "HISS": 0.1, "HSE06, relaxed": 3.9}, "range_in_decades": 3.9}, "400 °C": {"prefactor_THz": 320.0, "log10_of_the_rate_per_second": {"HSE06": 6.2, "DD-PBE0": 5.9, "HISS": 3.3, "HSE06, relaxed": 6.2}, "range_in_decades": 2.9}}, "notes": ["At the saddle, in r²SCAN, the highest filled level lies over the conduction edge or within 0.3 eV of it, so in a larger cell the band may take its electrons.", "Its rates count the other saddles given too, while the barrier and the prefactor beside them are those of r²SCAN's highest alone. A height over it is from single points at both saddles, as the search left them, with spin tested only at a narrow gap. Relaxed HSE06 takes HSE06's."]}], "notes": ["Its first way out only rearranged the O about it, while its electrons stayed on the same two metals. The search went on past such minima, and counted them as its own site."]}], "note_on_the_runs": "A run of rough relaxations has up to four, with the time of all and the steps of the longest.", "run_times": ["rough r²SCAN relaxations of a search, in our DFT code, 7 runs (179 atoms): 59 to 381 s each on 8 vCPUs (AMD EPYC).", "rough r²SCAN bands, with their saddles and descents, in our DFT code, 78 runs (179 atoms): 122 to 4,561 s each on 8 vCPUs (AMD EPYC, Intel Xeon).", "rough r²SCAN relaxations of a search, in our DFT code, 3 runs (179 atoms): 504 to 538 s each on 4 vCPUs (AMD EPYC).", "rough r²SCAN bands, with their saddles and descents, in our DFT code, 5 runs (179 atoms): 705 to 2,748 s each on 4 vCPUs (AMD EPYC, Intel Xeon).", "r²SCAN saddle search and single point, in our DFT code, 5 runs (179 atoms): 245 to 523 s each on 8 vCPUs (AMD EPYC).", "single points in HSE06, DD-PBE0, HISS, with the search for lower states, in our DFT code, 8 runs (179 atoms): 42 to 142 s each on one H100.", "HSE06 saddle search and single point, in our DFT code, 4 runs (179 atoms): 34 to 65 s each on one H100.", "r²SCAN relaxation and single point, in our DFT code, 4 runs (179 atoms): 244 to 536 s each on 8 vCPUs (AMD EPYC, Intel Xeon).", "HSE06 relaxation and single point, in our DFT code, 4 runs (179 atoms): 23 to 31 s each on one H100.", "the whole cell's rough r²SCAN force constants, by finite differences, in our DFT code, 9 runs (179 atoms): 202 to 270 s each on one H100.", "single points in r²SCAN, HSE06, DD-PBE0, HISS, with the search for lower states, in our DFT code, 6 runs (179 atoms): 41 to 149 s each on one H100."]}